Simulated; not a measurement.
{"material": "P-3m1 TiTe₂(0001) on C2/m As₂Te₃(001)", "family": "metals on semiconductors and insulators", "design": {"substrate": "As2Te3", "film": "TiTe2", "fit": 1}, "method": "One abrupt interface between two stoichiometric slabs in vacuum, at 0 K, with the film strained to the substrate. Indices are on the axes of each space group's standard setting. Each crystal was relaxed beforehand in r²SCAN+rVV10 in VASP. The learned potential PET-MAD ranked its faces and endings, and with D3 chose the arrangement, and but for magnetic metals and some other magnets set the film's thinning and inner displacements and each slab's far face, which DFT holds as they are. r²SCAN+rVV10 in our DFT code (PAW, 480 eV, dipole correction) relaxed up to 6 Å on each side of the interface, and the same atoms of each slab alone, for up to three pairs of endings. The values are those of the pair with the highest work of separation less the cost of its two cuts, which is the potential's less what the bare slabs gain in DFT. Band edges are those of the unstrained bulk crystals in HSE06, plus any spin–orbit shift from r²SCAN in VASP, lined up by the atoms' potentials in each slab's middle, and followed to the interface along any field there.", "check_against_measurements": {"summary": "The barriers were compared with published measurements on 249 pairs, whatever face was measured and with a pair's two barriers related by its measured gap, and were 0.45 eV off for electrons and 0.53 for holes (root mean square), with the largest misses on wide gaps. Their differences between two substrates under one metal beat predicting none, though for electrons only narrowly without the gaps of over 5 eV, but those between two metals on one substrate didn't: they were 0.44 eV off against 0.38, though 70% of those measured at 0.2 eV or more had the right sign. The works were compared with those of 62 pairs, mostly from liquid drops on ceramics or glass and then raised by 28% (the median by which the solid metals' calculated surface energies exceed their liquids' measured surface tensions), and were 0.76 J/m² too high on average, most of all on nitrides, SiC and diamond, and their differences were worse than predicting none (1.04 against 0.54 J/m²). The dipole is unchecked. Where two metals' barriers were calculated to differ by 0.65 eV or more, the measured difference was typically a third of that, so a ranking of metals is the calculation's, and may not hold in real contacts. The 25 electron barriers that were calculated at 0.6 eV or less, with 1.5 eV or more for holes, were 0.5 eV too low on average. About a fifth of the library was added after this comparison: most of its magnets, ordered alloys and semimetals, every crystal of over 24 atoms, and those with Pr, Nd or a noble gas. Eleven electron barriers with those metals, seven of them Cr's, were then 0.77 eV off, or 0.43 without Cr on BN, which was 2.2 eV too low. Three more were stopped unfinished.", "properties": {"electron barrier": {"bar": "missed, with an error in a change of substrate of 0.63 eV, against a bar of 0.40 and 1.31 for predicting no change", "least_change_taken_as_resolved": "0.65 eV"}, "hole barrier": {"bar": "missed, with an error in a change of substrate of 0.80 eV, against a bar of 0.40 and 1.71 for predicting no change", "least_change_taken_as_resolved": "0.8 eV"}}, "failed": {"a barrier's change between two metals on one substrate": "an error of 0.44 eV, against a bar of 0.40 and 0.38 for predicting no change", "work of separation": "an error in a change of 1.04 J/m², against a bar of 0.45 and 0.54 for predicting no change"}}, "known_limit": "Against measurements of liquid metals on crystals with a gap, this method's works of separation did worse than predicting no change. They are those of ideal, clean faces, and can be many times the measured ones, above all on diamond, SiC and nitrides. Our DFT code often warns that a k-mesh, which is shifted off Γ, lacks the crystal's symmetry. For 107 bulk crystals with that warning, the HSE06 gaps were within 0.1 eV of VASP's. Its effect on the slabs is untested.", "warnings": ["Spin–orbit coupling may close or invert As₂Te₃'s gap, which these edges don't allow for, so they may be out by a few tenths of an eV.", "Nothing tests how far the two crystals would react in time, or whether this interface could be grown. Other faces, endings or oxygen contents can give very different values."], "substrate": {"formula": "As2Te3", "space_group": "C2/m", "lattice_lengths_A": [14.653, 4.022, 10.022], "face": "(001)", "cells_in_the_ending": 1, "outer_planes_before_relaxing": "As, Te at 1.0 Å, Te at 1.5 Å, As at 3.0 Å", "on_the_relaxed_bare_face": "each element's outermost atom lies at a depth of 0.0 Å for As and 0.8 Å for Te", "hse06_gap_eV": 0.67, "r2scan_rvv10_gap_without_spin_orbit_coupling_eV": 0.57, "spin_orbit_coupling_included": true, "bare_ionisation_energy_eV": 4.89, "bare_electron_affinity_eV": 4.22}, "film": {"formula": "TiTe2", "space_group": "P-3m1", "lattice_lengths_A": [3.782, 3.782, 6.66], "face": "(0001)", "cells_in_the_ending": 1, "outer_planes_before_relaxing": "Te, Ti at 1.7 Å", "on_the_relaxed_bare_face": "each element's outermost atom lies at a depth of 0.0 Å for Te and 1.7 Å for Ti", "note": "The lattice lengths are the unstrained crystal's, and the bare levels the strained film's.", "bare_work_function_eV": 4.96}, "fit": "12 cells of TiTe₂(0001) on 5 of As₂Te₃(001), with [11-20] along [1-10], in 147.3 Å² and 222 atoms; the film is strained by +3.6% and −4.3% in the plane and +0.9% along its normal", "values": {"electron_barrier_eV": 0.55, "hole_barrier_eV": 0.12, "work_of_separation_J_per_m2": 0.27, "shortest_distance_across_A": 3.32, "interface_dipole_eV": 0.19}, "standard_errors": {}, "definitions": {"electron_barrier_eV": "The substrate's conduction edge less the Fermi level.", "hole_barrier_eV": "The Fermi level less the substrate's valence edge.", "work_of_separation_J_per_m2": "The energy to part the interface into two relaxed slabs, with the film still strained.", "shortest_distance_across_A": "The shortest distance between an atom of the substrate and one of the film.", "interface_dipole_eV": "How far joining raises the film's levels against the substrate's, from where a common vacuum level puts them."}, "search": ["the learned potential PET-MAD, with D3's dispersion, relaxed 32 placings, and has a work of separation of 0.33 J/m² for this one", "As₂Te₃ ends, before relaxing and in one cell of its face, in As, Te at 1.0 Å, Te at 1.5 Å, As at 3.0 Å", "TiTe₂ ends, before relaxing and in one cell of its face, in Te, Ti at 1.7 Å"], "other_endings": [], "bonding": "shortest distance across 3.32 Å (Te–As, the film's atom first); contacts within 1.17 times their covalent radii and 0.7 Å of both atoms' shortest: none", "structure": {"cell_A": [[2.011, 7.327, 0.0], [-18.097, 7.327, 0.0], [0.0, 0.0, 56.0]], "symbols": "As Te Te As Te Te As Te Te As As Te Te As Te Te As Te Te As As Te Te As Te Te As Te Te As As Te Te As Te Te As Te Te As As Te Te As Te Te As Te Te As As Te Te As Te Te As Te Te As As Te Te As Te Te As Te Te As As Te Te As Te Te As Te Te As As Te Te As Te Te As Te Te As As Te Te As Te Te As Te Te As As Te Te As Te Te As Te Te As As Te Te As Te Te As Te Te As As Te Te As Te Te As Te Te As As Te Te As Te Te As Te Te As As Te Te As Te Te As Te Te As Te Ti Te Te Ti Te Te Ti Te Te Ti Te Te Ti Te Te Ti Te Te Ti Te Te Ti Te Te Ti Te Te Ti Te Te Ti Te Te Ti Te Te Ti Te Te Ti Te Te Ti Te Te Ti Te Te Ti Te Te Ti Te Te Ti Te Te Ti Te Te Ti Te Te Ti Te Te Ti Te Te Ti Te", "substrate_atoms": 150, "positions_from_the_learned_potential_A": [[-14.06, 6.98, 7.26], [-14.07, 9.43, 8.11], [-14.06, 13.23, 8.7], [-12.07, 8.63, 10.08], [-12.06, 11.13, 11.18], [-14.08, 7.62, 11.83], [-14.08, 10.15, 12.93], [-14.08, 12.77, 14.39], [-12.06, 9.25, 14.86], [-12.06, 11.68, 15.89], [-14.08, 7.87, 17.14], [-14.08, 10.3, 18.17], [-16.09, 6.78, 18.64], [-12.06, 9.4, 20.1], [-12.06, 11.93, 21.18], [-14.08, 8.43, 21.83], [-14.08, 10.96, 22.92], [-14.08, 13.58, 24.38], [-12.06, 10.06, 24.85], [-12.06, 12.49, 25.88], [-14.08, 8.68, 27.13], [-14.08, 11.11, 28.16], [-12.06, 7.59, 28.63], [-12.06, 10.21, 30.09], [-12.08, 12.72, 31.2], [-14.08, 9.2, 31.82], [-14.07, 11.69, 32.98], [-16.13, 7.03, 34.42], [-12.03, 10.89, 34.94], [-14.02, 6.02, 35.82], [-10.04, 6.98, 7.26], [-10.05, 9.43, 8.11], [-12.05, 5.91, 8.7], [-8.05, 8.63, 10.08], [-8.04, 11.13, 11.18], [-10.06, 7.62, 11.83], [-10.05, 10.15, 12.93], [-12.06, 5.44, 14.39], [-8.04, 9.25, 14.86], [-10.05, 4.35, 15.89], [-10.05, 7.87, 17.14], [-10.05, 10.3, 18.17], [-12.06, 6.78, 18.64], [-8.04, 9.4, 20.1], [-10.05, 4.61, 21.18], [-10.05, 8.43, 21.83], [-10.05, 10.96, 22.92], [-12.06, 6.25, 24.38], [-8.04, 10.06, 24.85], [-10.05, 5.16, 25.88], [-10.05, 8.68, 27.13], [-10.05, 11.11, 28.16], [-8.04, 7.59, 28.63], [-8.04, 10.21, 30.09], [-10.07, 5.41, 31.17], [-10.05, 9.22, 31.82], [-10.05, 11.73, 32.97], [-12.05, 7.12, 34.29], [-8.04, 10.96, 34.93], [-9.99, 6.13, 35.71], [-6.02, 6.98, 7.26], [-6.03, 9.43, 8.11], [-8.03, 5.91, 8.7], [-4.03, 8.63, 10.08], [-6.03, 3.81, 11.18], [-6.03, 7.62, 11.83], [-6.03, 10.15, 12.93], [-8.04, 5.44, 14.39], [-4.02, 9.25, 14.86], [-6.03, 4.35, 15.89], [-6.03, 7.87, 17.14], [-6.03, 10.3, 18.17], [-8.04, 6.78, 18.64], [-4.02, 9.4, 20.1], [-6.03, 4.61, 21.18], [-6.03, 8.43, 21.83], [-8.04, 3.63, 22.92], [-8.04, 6.25, 24.38], [-6.03, 2.73, 24.85], [-6.03, 5.16, 25.88], [-6.03, 8.68, 27.13], [-8.04, 3.79, 28.16], [-4.02, 7.59, 28.63], [-6.03, 2.88, 30.09], [-6.03, 5.4, 31.16], [-6.04, 9.23, 31.79], [-8.04, 4.42, 32.93], [-8.0, 7.14, 34.14], [-6.04, 3.62, 34.91], [-6.02, 6.13, 35.67], [-16.07, 14.3, 7.26], [0.0, 2.1, 8.11], [0.01, 5.91, 8.7], [-16.09, 8.63, 10.08], [-16.09, 11.13, 11.18], [-0.0, 0.3, 11.83], [-0.0, 2.82, 12.93], [-0.0, 5.44, 14.39], [-16.09, 9.25, 14.86], [-16.09, 11.68, 15.89], [-0.0, 0.54, 17.14], [-0.0, 2.98, 18.17], [0.0, 6.78, 18.64], [-16.09, 9.4, 20.1], [-16.09, 11.93, 21.18], [-0.0, 1.1, 21.83], [-0.0, 3.63, 22.92], [-0.0, 6.25, 24.38], [-16.09, 10.06, 24.85], [-16.09, 12.49, 25.88], [-0.0, 1.35, 27.13], [-0.0, 3.79, 28.16], [-16.09, 7.59, 28.63], [-16.09, 10.21, 30.09], [-16.08, 12.72, 31.21], [-0.01, 1.89, 31.82], [-0.01, 4.4, 32.95], [0.02, 7.11, 34.35], [-16.1, 10.8, 34.84], [-16.13, 13.22, 35.8], [-2.0, 6.98, 7.26], [-4.02, 2.1, 8.11], [-4.01, 5.91, 8.7], [-2.01, 1.3, 10.08], [-2.01, 3.81, 11.18], [-2.01, 7.62, 11.83], [-4.02, 2.82, 12.93], [-4.02, 5.44, 14.39], [-2.01, 1.92, 14.86], [-2.01, 4.35, 15.89], [-2.01, 7.87, 17.14], [-4.02, 2.98, 18.17], [-4.02, 6.78, 18.64], [-2.01, 2.07, 20.1], [-2.01, 4.61, 21.18], [-2.01, 8.43, 21.83], [-4.02, 3.63, 22.92], [-4.02, 6.25, 24.38], [-2.01, 2.73, 24.85], [-2.01, 5.16, 25.88], [-2.01, 8.68, 27.13], [-4.02, 3.79, 28.16], [0.0, 7.59, 28.63], [-2.01, 2.88, 30.09], [-2.01, 5.41, 31.17], [-4.01, 1.89, 31.82], [-4.03, 4.42, 32.93], [-4.08, 7.15, 34.13], [-2.04, 3.65, 34.94], [-2.09, 6.14, 35.71], [-11.84, 7.9, 48.74], [-13.39, 6.3, 47.02], [-11.25, 5.93, 45.3], [-11.76, 8.02, 42.11], [-13.39, 6.44, 40.44], [-11.29, 6.06, 38.69], [-9.16, 5.45, 48.74], [-8.7, 11.18, 47.02], [-8.57, 3.49, 45.3], [-9.1, 5.58, 42.04], [-8.65, 11.28, 40.33], [-8.52, 3.63, 38.59], [-6.48, 3.01, 48.74], [-6.02, 8.74, 47.02], [-3.88, 8.38, 45.3], [-6.45, 3.16, 42.05], [-5.95, 8.88, 40.31], [-3.8, 8.5, 38.6], [-10.84, 11.56, 48.74], [-12.38, 9.96, 47.02], [-10.25, 9.6, 45.3], [-10.76, 11.68, 42.1], [-12.32, 10.07, 40.41], [-10.24, 9.72, 38.62], [-8.15, 9.12, 48.74], [-9.7, 7.52, 47.02], [-7.57, 7.15, 45.3], [-8.09, 9.25, 42.05], [-9.66, 7.65, 40.35], [-7.55, 7.3, 38.61], [-5.47, 6.67, 48.74], [-7.02, 5.08, 47.02], [-4.89, 4.71, 45.3], [-5.45, 6.83, 42.05], [-6.97, 5.21, 40.31], [-4.78, 4.85, 38.63], [-2.79, 4.23, 48.74], [-4.34, 2.63, 47.02], [-2.21, 2.27, 45.3], [-2.78, 4.39, 42.12], [-4.29, 2.75, 40.37], [-2.11, 2.4, 38.72], [-0.11, 1.79, 48.74], [0.35, 7.52, 47.02], [-17.62, 7.15, 45.3], [-0.05, 1.95, 42.21], [0.42, 7.69, 40.5], [-17.54, 7.35, 38.81], [-15.53, 6.67, 48.74], [-15.07, 12.4, 47.02], [-12.93, 12.04, 45.3], [-15.46, 6.82, 42.19], [-15.05, 12.56, 40.5], [-12.95, 12.17, 38.76], [-1.79, 7.9, 48.74], [-3.34, 6.3, 47.02], [-1.2, 5.93, 45.3], [-1.78, 8.06, 42.13], [-3.29, 6.45, 40.37], [-1.06, 6.07, 38.78], [0.89, 5.45, 48.74], [-0.66, 3.85, 47.02], [-16.62, 10.82, 45.3], [0.93, 5.62, 42.2], [-0.61, 3.98, 40.49], [-16.56, 10.97, 38.77], [-14.52, 10.34, 48.74], [-16.07, 8.74, 47.02], [-13.94, 8.38, 45.3], [-14.43, 10.49, 42.18], [-15.99, 8.91, 40.51], [-13.92, 8.53, 38.71]], "relaxed_positions_A": [[-14.06, 6.98, 7.26], [-14.07, 9.43, 8.11], [-14.06, 13.23, 8.7], [-12.07, 8.63, 10.08], [-12.06, 11.13, 11.18], [-14.08, 7.62, 11.83], [-14.08, 10.15, 12.93], [-14.08, 12.77, 14.39], [-12.06, 9.25, 14.86], [-12.06, 11.68, 15.89], [-14.08, 7.87, 17.14], [-14.08, 10.3, 18.17], [-16.09, 6.78, 18.64], [-12.06, 9.4, 20.1], [-12.06, 11.93, 21.18], [-14.08, 8.43, 21.83], [-14.08, 10.96, 22.92], [-14.08, 13.58, 24.38], [-12.06, 10.06, 24.85], [-12.06, 12.49, 25.88], [-14.08, 8.68, 27.13], [-14.08, 11.11, 28.16], [-12.06, 7.59, 28.63], [-12.06, 10.21, 30.09], [-12.08, 12.71, 31.22], [-14.07, 9.18, 31.8], [-14.07, 11.65, 32.96], [-16.12, 7.02, 34.31], [-12.03, 10.88, 34.92], [-14.02, 6.04, 35.74], [-10.04, 6.98, 7.26], [-10.05, 9.43, 8.11], [-12.05, 5.91, 8.7], [-8.05, 8.63, 10.08], [-8.04, 11.13, 11.18], [-10.06, 7.62, 11.83], [-10.05, 10.15, 12.93], [-12.06, 5.44, 14.39], [-8.04, 9.25, 14.86], [-10.05, 4.35, 15.89], [-10.05, 7.87, 17.14], [-10.05, 10.3, 18.17], [-12.06, 6.78, 18.64], [-8.04, 9.4, 20.1], [-10.05, 4.61, 21.18], [-10.05, 8.43, 21.83], [-10.05, 10.96, 22.92], [-12.06, 6.25, 24.38], [-8.04, 10.06, 24.85], [-10.05, 5.16, 25.88], [-10.05, 8.68, 27.13], [-10.05, 11.11, 28.16], [-8.04, 7.59, 28.63], [-8.04, 10.21, 30.09], [-10.07, 5.4, 31.19], [-10.05, 9.22, 31.81], [-10.04, 11.7, 32.95], [-12.04, 7.1, 34.22], [-8.02, 10.94, 34.89], [-9.96, 6.11, 35.65], [-6.02, 6.98, 7.26], [-6.03, 9.43, 8.11], [-8.03, 5.91, 8.7], [-4.03, 8.63, 10.08], [-6.03, 3.81, 11.18], [-6.03, 7.62, 11.83], [-6.03, 10.15, 12.93], [-8.04, 5.44, 14.39], [-4.02, 9.25, 14.86], [-6.03, 4.35, 15.89], [-6.03, 7.87, 17.14], [-6.03, 10.3, 18.17], [-8.04, 6.78, 18.64], [-4.02, 9.4, 20.1], [-6.03, 4.61, 21.18], [-6.03, 8.43, 21.83], [-8.04, 3.63, 22.92], [-8.04, 6.25, 24.38], [-6.03, 2.73, 24.85], [-6.03, 5.16, 25.88], [-6.03, 8.68, 27.13], [-8.04, 3.79, 28.16], [-4.02, 7.59, 28.63], [-6.03, 2.88, 30.09], [-6.03, 5.39, 31.17], [-6.03, 9.22, 31.79], [-8.03, 4.39, 32.92], [-8.0, 7.13, 34.08], [-6.03, 3.64, 34.9], [-6.0, 6.15, 35.61], [-16.07, 14.3, 7.26], [0.0, 2.1, 8.11], [0.01, 5.91, 8.7], [-16.09, 8.63, 10.08], [-16.09, 11.13, 11.18], [-0.0, 0.3, 11.83], [0.0, 2.82, 12.93], [0.0, 5.44, 14.39], [-16.09, 9.25, 14.86], [-16.09, 11.68, 15.89], [0.0, 0.54, 17.14], [0.0, 2.98, 18.17], [0.0, 6.78, 18.64], [-16.09, 9.4, 20.1], [-16.09, 11.93, 21.18], [0.0, 1.1, 21.83], [0.0, 3.63, 22.92], [0.0, 6.25, 24.38], [-16.09, 10.06, 24.85], [-16.09, 12.49, 25.88], [0.0, 1.35, 27.13], [0.0, 3.79, 28.16], [-16.09, 7.59, 28.63], [-16.09, 10.21, 30.09], [-16.07, 12.71, 31.23], [0.0, 1.88, 31.8], [0.0, 4.35, 32.94], [0.04, 7.08, 34.26], [-16.09, 10.78, 34.85], [-16.11, 13.23, 35.73], [-2.0, 6.98, 7.26], [-4.02, 2.1, 8.11], [-4.01, 5.91, 8.7], [-2.01, 1.3, 10.08], [-2.01, 3.81, 11.18], [-2.01, 7.62, 11.83], [-4.02, 2.82, 12.93], [-4.02, 5.44, 14.39], [-2.01, 1.92, 14.86], [-2.01, 4.35, 15.89], [-2.01, 7.87, 17.14], [-4.02, 2.98, 18.17], [-4.02, 6.78, 18.64], [-2.01, 2.07, 20.1], [-2.01, 4.61, 21.18], [-2.01, 8.43, 21.83], [-4.02, 3.63, 22.92], [-4.02, 6.25, 24.38], [-2.01, 2.73, 24.85], [-2.01, 5.16, 25.88], [-2.01, 8.68, 27.13], [-4.02, 3.79, 28.16], [0.0, 7.59, 28.63], [-2.01, 2.88, 30.09], [-2.0, 5.39, 31.2], [-4.0, 1.88, 31.8], [-4.02, 4.39, 32.91], [-4.03, 7.13, 34.04], [-2.03, 3.62, 34.91], [-2.08, 6.12, 35.63], [-11.88, 7.88, 48.85], [-13.43, 6.28, 47.13], [-11.29, 5.91, 45.42], [-11.77, 8.02, 42.13], [-13.39, 6.45, 40.48], [-11.29, 6.06, 38.71], [-9.2, 5.43, 48.85], [-8.74, 11.16, 47.13], [-8.61, 3.47, 45.42], [-9.11, 5.58, 42.05], [-8.67, 11.3, 40.36], [-8.53, 3.63, 38.62], [-6.52, 2.99, 48.85], [-6.05, 8.72, 47.13], [-3.92, 8.36, 45.42], [-6.46, 3.16, 42.05], [-5.97, 8.88, 40.32], [-3.79, 8.49, 38.63], [-10.87, 11.54, 48.85], [-12.42, 9.94, 47.13], [-10.29, 9.58, 45.42], [-10.76, 11.68, 42.13], [-12.34, 10.08, 40.45], [-10.25, 9.73, 38.66], [-8.19, 9.1, 48.85], [-9.74, 7.5, 47.13], [-7.61, 7.13, 45.42], [-8.1, 9.24, 42.05], [-9.67, 7.65, 40.37], [-7.55, 7.3, 38.62], [-5.51, 6.65, 48.85], [-7.06, 5.06, 47.13], [-4.92, 4.69, 45.42], [-5.46, 6.82, 42.05], [-6.97, 5.21, 40.32], [-4.78, 4.84, 38.66], [-2.83, 4.21, 48.85], [-4.38, 2.61, 47.13], [-2.24, 2.25, 45.42], [-2.79, 4.38, 42.13], [-4.28, 2.76, 40.39], [-2.1, 2.4, 38.75], [-0.15, 1.77, 48.85], [0.31, 7.5, 47.13], [-17.66, 7.13, 45.42], [-0.07, 1.94, 42.23], [0.42, 7.68, 40.52], [-17.54, 7.33, 38.83], [-15.57, 6.65, 48.85], [-15.1, 12.38, 47.13], [-12.97, 12.02, 45.42], [-15.47, 6.82, 42.22], [-15.03, 12.56, 40.53], [-12.93, 12.17, 38.79], [-1.82, 7.88, 48.85], [-3.37, 6.28, 47.13], [-1.24, 5.91, 45.42], [-1.79, 8.05, 42.14], [-3.29, 6.45, 40.39], [-1.06, 6.06, 38.8], [0.86, 5.43, 48.85], [-0.69, 3.83, 47.13], [-16.65, 10.8, 45.42], [0.92, 5.61, 42.22], [-0.61, 3.99, 40.51], [-16.55, 10.96, 38.81], [-14.56, 10.32, 48.85], [-16.11, 8.72, 47.13], [-13.97, 8.36, 45.42], [-14.45, 10.49, 42.21], [-16.01, 8.92, 40.54], [-13.92, 8.52, 38.75]], "largest_force_eV_per_A": 0.039}, "run_times": ["structure search with the learned potential PET-MAD and D3 (222 atoms): 318 s on 16 vCPUs (Intel Xeon).", "r²SCAN+rVV10 potentials and edges of a bulk crystal in our DFT code (10 atoms): 6 s on 16 vCPUs (AMD EPYC).", "HSE06 band edges of a bulk crystal in our DFT code (10 atoms): 19 s on 16 vCPUs (AMD EPYC).", "r²SCAN+rVV10 relaxation of a slab in our DFT code, 3 runs (72 to 222 atoms): 145 to 1,515 s each on 16 vCPUs (Intel Xeon).", "r²SCAN+rVV10 single point of a slab in our DFT code (222 atoms): 546 s on 60 vCPUs (Intel Xeon).", "r²SCAN+rVV10 single point of a slab in our DFT code, 2 runs (72 to 150 atoms): 53 to 462 s each on 16 vCPUs (AMD EPYC, Intel Xeon)."]}